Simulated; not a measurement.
{"formula": "Sr2AgF6", "space_group": "Cmce", "property": "effective masses", "method": {"name": "r²SCAN without spin–orbit coupling or phonons, as the bare bands' conductivity masses, averaged over each edge's carriers at 300 K", "program": "The DFT code and BoltzTraP2 26.3.1", "known_error": "We have no test on magnets or on bands as narrow as its electrons' and holes', whose masses depend strongly on the functional, and whose real carriers often hop as small polarons."}, "notes": ["A carrier's mass is the harmonic mean over directions.", "The distance to the next band is the least at one k-point, among the states within 0.1 eV of the edge.", "A density-of-states mass is that of one band with both spins which would hold as many carriers.", "The moments are held in their order, which a real crystal may have lost at 300 K. Another order, even of nearly the same energy, can halve or double a heavy mass.", "Values are capped at 50 mₑ. A heavier mass is only rough, and the interpolation's noise can make it far too light.", "Coordinates of k are in the reciprocal axes of the conventional cell.", "The remaining notes are on the crystal's structure and ground state.", "r²SCAN can choose the wrong magnetic order, or give one to a crystal that really has none."], "caution": "Some of these results are doubtful; see the notes after them.", "structure": {"cell": {"a": 16.994, "b": 5.766, "c": 5.763}, "sites": [["Ag", "4a", 0, 0, 0], ["Sr", "8d", 0.3349, 0, 0], ["F", "8e", 0.25, 0.2439, 0.25], ["F", "16g", 0.0849, 0.1859, 0.8136]], "relaxed_in": "r²SCAN", "starting_structure": "a guess, made by putting other elements into another crystal's structure, and relaxing or resizing it with learned potentials"}, "values": {"electron_mass_mₑ": "over 50", "electron_masses_by_direction_mₑ": {"along c": "over 50", "along b": "over 50", "along a": "over 50"}, "electron_density_of_states_mass_mₑ": 24, "effective_density_of_conduction_states_at_300_K_per_cm3": 3e+21, "conduction_bottom_at": "near k = (0, 0.47, 0.4)", "distance_to_the_next_conduction_band_of_its_spin_eV": 0.0, "distance_to_the_conduction_bottom_of_the_other_spin_eV": 3.52, "hole_mass_mₑ": "over 50", "hole_masses_by_direction_mₑ": {"along c": 47, "along a": "over 50", "along b": "over 50"}, "hole_density_of_states_mass_mₑ": 18, "effective_density_of_valence_states_at_300_K_per_cm3": 2e+21, "valence_top_at": "Γ", "distance_to_the_next_valence_band_of_its_spin_eV": 0.0, "distance_to_the_valence_top_of_the_other_spin_eV": 0.62}, "ground_state": {"method": "r²SCAN", "program": "dft", "energy_above_hull_meV_per_atom": 3, "magnetic_order": "ferromagnetic", "kind_of_order_is_decided_in_this_method": false}, "notes_on_the_results": {"notes": ["Electrons, whose edge lies at a point near k = (0, 0.47, 0.4): 64 mₑ along c, 68 along b and 160 along a, with a harmonic mean of 82. Their density-of-states mass, that of one band with both spins which would hold as many carriers as all their valleys do, is 24.4 mₑ. At the edge's own wavevector, the next band of its spin lies 0.01 eV higher. Among the states within 0.1 eV of the edge, that vertical distance falls to zero. The other spin's edge lies about 3.52 eV higher.", "Holes, whose edge lies at Γ: 46.9 mₑ along c, 61 along a and 70 along b, with a harmonic mean of 58. Their density-of-states mass, that of one band with both spins which would hold as many carriers as all their valleys do, is 18.4 mₑ. At the edge's own wavevector, the next band of its spin lies 0.02 eV lower. Among the states within 0.1 eV of the edge, that vertical distance falls to zero. The other spin's edge lies about 0.62 eV lower.", "The gap of these bands, 1.39 eV, is well under HSE06's, 3.16, so their edges may be other states than the real ones, or have other shapes.", "The remaining notes are on the crystal's structure and ground state.", "The magnetic order is undecided, since the lowest states are too close to rank with confidence.", "Without a U, the gap in r²SCAN of a compound with moments on an open d shell can be several times too narrow."]}, "run_times": {"this_property": ["r²SCAN single point with band energies, 5 runs (18 atoms, 160 k-points, spin-polarised): from 17 s (bands at 1 k-point) to 79 s (bands at 320 k-points) on 16 vCPUs (AMD EPYC), summing to 3.5 min.", "BoltzTraP2, band interpolation and Boltzmann transport (18 atoms, 4 bands, 60 irreducible k-points): 3 s on 4 vCPUs (Intel Xeon).", "Together these used 57 vCPU-minutes."]}}